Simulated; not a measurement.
{"material": "Pbca ZnSb(100) on P-4m2 Ga₂AsP(001) [zincblende (100)]", "family": "junctions of semiconductors and insulators", "design": {"substrate": "Ga2AsP", "film": "ZnSb", "fit": 1}, "method": "One abrupt interface between two stoichiometric slabs in vacuum, at 0 K, with the film strained to the substrate. Indices are on the axes of each space group's standard setting. Each crystal was relaxed beforehand in r²SCAN+rVV10 in VASP. The learned potential PET-MAD ranked its faces and endings, and with D3 chose the arrangement, and but for magnetic metals and some other magnets set the film's thinning and inner displacements and each slab's far face, which DFT holds as they are. r²SCAN+rVV10 in our DFT code (PAW, 480 eV, dipole correction) relaxed up to 6 Å on each side of the interface, and the same atoms of each slab alone, for up to three pairs of endings. The values are those of the pair with the highest work of separation less the cost of its two cuts, which is the potential's less what the bare slabs gain in DFT. Band edges are those of the unstrained bulk crystals in HSE06, plus any spin–orbit shift, lined up by the atoms' potentials in each slab's middle, and followed to the interface along any field there. The spin–orbit shifts of Ga₂AsP and ZnSb are from r²SCAN in VASP.", "check_against_measurements": {"summary": "The valence offsets were compared with published measurements on 103 pairs, whatever face was measured, and the conduction offsets on 40, many of them derived from measured gaps. They were 0.91 and 0.93 eV off (root mean square). Half of the valence offsets were within 0.38 eV, but 19 missed by over 1 eV, and the worst by 3.9 eV. Sorted afterwards, those with a face that is said to be made neutral by a partly filled plane, or with a warning of a field, did no better than predicting no change, and those with a gap of over 6 eV were about 1.2 eV off. The work and the dipole are unchecked. About a fifth of the library was added after this comparison: most of its magnets, ordered alloys and semimetals, every crystal of over 24 atoms, and those with Pr, Nd or a noble gas.", "properties": {"valence offset": {"bar": "missed, with a mean error in a change of 0.92 eV, against a bar of 0.35 and 1.76 for predicting no change", "least_change_taken_as_resolved": "0.95 eV"}, "conduction offset": {"bar": "missed, with a mean error in a change of 0.70 eV, against a bar of 0.35 and 1.42 for predicting no change", "least_change_taken_as_resolved": "0.95 eV"}}}, "warnings": ["Under this face, Ga₂AsP's ordered cell has planes with unlike shares of As and P, where a random alloy's are alike. So its bare levels and the values belong to this ordering and ending, and needn't be the alloy's.", "Ga₂AsP is a small ordered cell, which stands for a crystal whose mixed atoms are usually disordered. Its gap and band edges may differ from a random one's by a few tenths of an eV.", "Nothing tests how far the two crystals would react in time, or whether this interface could be grown. Other faces, endings or oxygen contents can give very different values."], "caution": "Some of these results are doubtful; see the notes after them.", "substrate": {"formula": "Ga2AsP", "space_group": "P-4m2", "lattice_lengths_A": [3.912, 3.912, 5.561], "face": "(001)", "cells_in_the_ending": 2, "outer_planes_before_relaxing": "Ga, P₂ at 1.3 Å, Ga₂ at 2.7 Å", "on_the_relaxed_bare_face": "each element's outermost atom lies at a depth of 0.0 Å for Ga, 0.2 Å for P and 3.1 Å for As", "hse06_gap_eV": 1.76, "r2scan_rvv10_gap_without_spin_orbit_coupling_eV": 1.45, "spin_orbit_coupling_included": true, "bare_ionisation_energy_eV": 5.08, "bare_electron_affinity_eV": 3.32}, "film": {"formula": "ZnSb", "space_group": "Pbca", "lattice_lengths_A": [6.194, 7.691, 8.097], "face": "(100)", "cells_in_the_ending": 1, "outer_planes_before_relaxing": "Sb₂, Zn₂ at 0.6 Å, Zn₂ at 1.1 Å, Sb₂ at 1.8 Å", "on_the_relaxed_bare_face": "each element's outermost atom lies at a depth of 0.0 Å for Sb and 1.4 Å for Zn", "note": "The lattice lengths are the unstrained crystal's, and the bare levels the strained film's.", "hse06_gap_eV": 0.57, "r2scan_rvv10_gap_without_spin_orbit_coupling_eV": 0.43, "spin_orbit_coupling_included": true, "bare_ionisation_energy_eV": 4.73, "bare_electron_affinity_eV": 4.16}, "fit": "1 cell of ZnSb(100) on 4 of Ga₂AsP(001), with [001] along [010], in 61.2 Å² and 128 atoms; the film is strained by +1.7% and −3.4% in the plane and +0.9% along its normal", "values": {"valence_offset_eV": 0.76, "conduction_offset_eV": -0.43, "work_of_separation_J_per_m2": 0.83, "shortest_distance_across_A": 2.37, "interface_dipole_eV": 0.41, "alignment": "straddling (type I), with the lower conduction edge in ZnSb and the higher valence edge in ZnSb"}, "standard_errors": {}, "definitions": {"valence_offset_eV": "The film's valence edge less the substrate's.", "conduction_offset_eV": "The film's conduction edge less the substrate's.", "work_of_separation_J_per_m2": "The energy to part the interface into two relaxed slabs, with the film still strained.", "shortest_distance_across_A": "The shortest distance between an atom of the substrate and one of the film.", "interface_dipole_eV": "How far joining raises the film's levels against the substrate's, from where a common vacuum level puts them."}, "search": ["the learned potential PET-MAD, with D3's dispersion, relaxed 32 placings of 2 pairs of endings, and has a work of separation of 0.80 J/m² for this one", "Ga₂AsP(001) is made neutral by a partly filled outer plane, and ends, before relaxing and in 2 cells of its face, in Ga, P₂ at 1.3 Å, Ga₂ at 2.7 Å", "ZnSb ends, before relaxing and in one cell of its face, in Sb₂, Zn₂ at 0.6 Å, Zn₂ at 1.1 Å, Sb₂ at 1.8 Å", "Ga₂AsP's indices are on its ordered cell's axes, and its (001) is the (100) face of its parent zincblende"], "other_endings": ["in the same DFT with Ga₂AsP ending in Ga, As₂ at 1.4 Å, Ga₂ at 2.9 Å, which ranks 0.10 J/m² behind: valence offset +0.73 eV, conduction offset −0.45 eV, dipole +0.53 eV and work of separation 0.73 J/m², with a bare ionisation energy of 4.93 eV for Ga₂AsP and Zn–Ga nearest across (its joined cell's furthest atom, of Zn, moved 1.19 Å)"], "bonding": "shortest distance across 2.37 Å (Zn–Ga, the film's atom first); contacts within 1.17 times their covalent radii and 0.7 Å of both atoms' shortest: Zn–Ga 4.9 per nm² at 2.37–2.79 Å, Sb–P 6.5 per nm² at 2.60–2.82 Å, Sb–Ga 1.6 per nm² at 2.75 Å", "structure": {"cell_A": [[0.0, 7.824, 0.0], [-7.824, 0.0, 0.0], [0.0, 0.0, 60.48]], "symbols": "Ga As As Ga Ga P P Ga Ga As As Ga Ga P P Ga Ga As As Ga Ga P P Ga Ga As As Ga Ga P P Ga Ga As As Ga Ga P P Ga Ga As As Ga Ga P P Ga Ga As As Ga Ga P P Ga Ga As As Ga Ga P P Ga Sb Sb Zn Zn Zn Zn Sb Sb Sb Sb Zn Zn Zn Zn Sb Sb Sb Sb Zn Zn Zn Zn Sb Sb Sb Sb Zn Zn Zn Zn Sb Sb Sb Sb Zn Zn Zn Zn Sb Sb Sb Sb Zn Zn Zn Zn Sb Sb Sb Sb Zn Zn Zn Zn Sb Sb Sb Sb Zn Zn Zn Zn Sb Sb", "substrate_atoms": 64, "positions_from_the_learned_potential_A": [[-1.96, 3.92, 7.28], [-0.32, 0.0, 7.4], [-7.5, 3.92, 7.39], [-7.82, 5.87, 8.92], [-0.0, 1.96, 8.92], [-5.87, 1.95, 10.3], [-5.87, 5.88, 10.3], [-5.87, 3.91, 11.63], [-1.96, 3.91, 11.63], [0.0, 0.0, 13.07], [0.0, 3.91, 13.07], [0.0, 5.87, 14.51], [0.0, 1.96, 14.51], [-5.87, 1.96, 15.85], [-5.87, 5.87, 15.85], [-5.87, 3.91, 17.19], [-1.96, 3.91, 17.19], [0.0, 0.0, 18.63], [0.0, 3.91, 18.63], [0.0, 5.87, 20.07], [0.0, 1.96, 20.07], [-5.87, 1.96, 21.41], [-5.87, 5.87, 21.41], [-5.84, 3.91, 22.73], [-1.97, 3.92, 22.74], [-0.01, 0.01, 24.21], [-7.82, 3.91, 24.12], [-7.77, 5.82, 25.56], [-7.8, 2.02, 25.6], [-5.84, 1.85, 26.88], [-5.9, 5.75, 27.06], [-6.03, 3.69, 28.3], [-5.87, 0.0, 7.28], [-4.23, 3.92, 7.4], [-3.59, 0.01, 7.39], [-3.91, 1.96, 8.92], [-3.91, 5.87, 8.92], [-1.96, 5.86, 10.3], [-1.95, 1.96, 10.3], [-1.96, 0.0, 11.63], [-5.87, 0.0, 11.63], [-3.91, 3.91, 13.07], [-3.91, 0.0, 13.07], [-3.91, 1.96, 14.51], [-3.91, 5.87, 14.51], [-1.96, 5.87, 15.85], [-1.96, 1.96, 15.85], [-1.96, 0.0, 17.19], [-5.87, 0.0, 17.19], [-3.91, 3.91, 18.63], [-3.91, 0.0, 18.63], [-3.91, 1.96, 20.07], [-3.91, 5.87, 20.07], [-1.96, 5.87, 21.41], [-1.96, 1.96, 21.41], [-1.95, 7.82, 22.75], [-5.88, 0.0, 22.75], [-3.91, 3.93, 24.21], [-3.91, 7.81, 24.18], [-3.9, 1.94, 25.59], [-3.93, 5.9, 25.66], [-1.9, 5.88, 26.88], [-1.94, 1.93, 26.99], [-1.58, 7.76, 28.28], [-6.45, 3.57, 53.2], [-3.9, 7.5, 53.19], [-2.3, 1.17, 51.85], [-0.23, 5.08, 51.85], [-4.45, 3.89, 51.55], [-5.9, 7.8, 51.54], [-7.69, 1.92, 51.23], [-2.66, 5.84, 51.24], [-6.46, 5.84, 49.78], [-3.89, 1.93, 49.78], [-2.37, 7.62, 49.11], [-0.16, 3.71, 49.11], [-4.06, 5.66, 48.68], [-6.29, 1.74, 48.68], [-7.79, 7.52, 48.0], [-2.56, 3.61, 48.0], [-6.47, 3.61, 46.66], [-3.88, 7.52, 46.66], [-2.37, 1.76, 45.99], [-0.16, 5.67, 45.99], [-4.07, 3.73, 45.54], [-6.28, 7.64, 45.54], [-7.79, 1.88, 44.88], [-2.56, 5.79, 44.88], [-6.47, 5.79, 43.53], [-3.88, 1.88, 43.53], [-2.37, 7.64, 42.87], [-0.16, 3.73, 42.87], [-4.07, 5.67, 42.41], [-6.28, 1.76, 42.41], [-7.79, 7.52, 41.75], [-2.56, 3.61, 41.75], [-6.47, 3.61, 40.41], [-3.88, 7.52, 40.41], [-2.37, 1.76, 39.75], [-0.16, 5.67, 39.75], [-4.07, 3.73, 39.29], [-6.28, 7.64, 39.29], [-7.79, 1.88, 38.63], [-2.56, 5.79, 38.63], [-6.47, 5.79, 37.29], [-3.88, 1.88, 37.29], [-2.37, 7.64, 36.62], [-0.16, 3.73, 36.62], [-4.07, 5.67, 36.17], [-6.28, 1.76, 36.17], [-7.79, 7.52, 35.5], [-2.56, 3.61, 35.5], [-6.51, 3.61, 34.18], [-3.9, 7.49, 34.19], [-2.41, 1.74, 33.57], [-0.12, 5.71, 33.49], [-4.09, 3.76, 33.17], [-6.25, 7.73, 32.97], [-0.05, 1.94, 32.35], [-2.51, 5.82, 32.38], [-6.46, 5.83, 31.02], [-3.74, 1.97, 31.16], [-2.49, 7.58, 30.45], [-0.02, 3.75, 30.14], [-4.21, 4.51, 30.45], [-6.12, 1.88, 30.24], [-6.72, 7.65, 28.7], [-2.19, 3.97, 28.61]], "relaxed_positions_A": [[-1.96, 3.92, 7.28], [-0.32, 0.0, 7.4], [-7.5, 3.92, 7.39], [-7.82, 5.87, 8.92], [-0.0, 1.96, 8.92], [-5.87, 1.95, 10.3], [-5.87, 5.88, 10.3], [-5.87, 3.91, 11.63], [-1.96, 3.91, 11.63], [0.0, 0.0, 13.07], [0.0, 3.91, 13.07], [0.0, 5.87, 14.51], [0.0, 1.96, 14.51], [-5.87, 1.96, 15.85], [-5.87, 5.87, 15.85], [-5.87, 3.91, 17.19], [-1.96, 3.91, 17.19], [0.0, 0.0, 18.63], [0.0, 3.91, 18.63], [0.0, 5.87, 20.07], [0.0, 1.96, 20.07], [-5.87, 1.96, 21.41], [-5.87, 5.87, 21.41], [-5.85, 3.91, 22.74], [-1.98, 3.92, 22.75], [-0.01, 0.01, 24.21], [-7.83, 3.91, 24.13], [-7.77, 5.83, 25.59], [-7.87, 2.02, 25.63], [-5.89, 1.82, 26.86], [-5.92, 5.76, 27.11], [-6.15, 3.64, 28.31], [-5.87, 0.0, 7.28], [-4.23, 3.92, 7.4], [-3.59, 0.01, 7.39], [-3.91, 1.96, 8.92], [-3.91, 5.87, 8.92], [-1.96, 5.86, 10.3], [-1.95, 1.96, 10.3], [-1.96, 0.0, 11.63], [-5.87, 0.0, 11.63], [-3.91, 3.91, 13.07], [-3.91, 0.0, 13.07], [-3.91, 1.96, 14.51], [-3.91, 5.87, 14.51], [-1.96, 5.87, 15.85], [-1.96, 1.96, 15.85], [-1.96, 0.0, 17.19], [-5.87, 0.0, 17.19], [-3.91, 3.91, 18.63], [-3.91, 0.0, 18.63], [-3.91, 1.96, 20.07], [-3.91, 5.87, 20.07], [-1.96, 5.87, 21.41], [-1.96, 1.96, 21.41], [-1.95, 7.81, 22.75], [-5.88, 0.01, 22.76], [-3.92, 3.93, 24.22], [-3.91, 7.8, 24.2], [-3.92, 1.94, 25.62], [-3.94, 5.88, 25.69], [-1.9, 5.87, 26.89], [-2.0, 1.95, 27.05], [-1.62, 7.74, 28.32], [-6.4, 3.57, 53.25], [-3.85, 7.5, 53.25], [-2.24, 1.16, 51.9], [-0.17, 5.07, 51.91], [-4.39, 3.89, 51.6], [-5.85, 7.8, 51.59], [-7.64, 1.92, 51.29], [-2.61, 5.84, 51.29], [-6.4, 5.83, 49.84], [-3.84, 1.92, 49.84], [-2.32, 7.62, 49.17], [-0.11, 3.7, 49.16], [-4.0, 5.65, 48.73], [-6.24, 1.74, 48.73], [-7.73, 7.51, 48.05], [-2.51, 3.6, 48.05], [-6.42, 3.6, 46.71], [-3.82, 7.51, 46.71], [-2.31, 1.76, 46.05], [-0.11, 5.67, 46.05], [-4.02, 3.73, 45.59], [-6.22, 7.64, 45.59], [-7.74, 1.88, 44.93], [-2.51, 5.79, 44.93], [-6.42, 5.79, 43.59], [-3.82, 1.88, 43.59], [-2.31, 7.64, 42.92], [-0.11, 3.72, 42.93], [-4.02, 5.67, 42.47], [-6.22, 1.76, 42.47], [-7.73, 7.51, 41.81], [-2.51, 3.6, 41.81], [-6.42, 3.6, 40.46], [-3.82, 7.51, 40.46], [-2.31, 1.76, 39.8], [-0.11, 5.67, 39.8], [-4.02, 3.73, 39.34], [-6.22, 7.64, 39.34], [-7.74, 1.88, 38.68], [-2.51, 5.79, 38.68], [-6.42, 5.79, 37.34], [-3.82, 1.88, 37.34], [-2.31, 7.64, 36.68], [-0.11, 3.72, 36.68], [-4.02, 5.67, 36.22], [-6.22, 1.76, 36.22], [-7.73, 7.51, 35.56], [-2.51, 3.6, 35.56], [-6.46, 3.6, 34.22], [-3.88, 7.49, 34.24], [-2.43, 1.74, 33.6], [0.0, 5.74, 33.52], [-4.02, 3.75, 33.21], [-6.19, 7.75, 32.91], [-0.03, 1.97, 32.4], [-2.44, 5.85, 32.49], [-6.47, 5.82, 31.01], [-3.64, 2.02, 31.15], [-2.56, 7.51, 30.49], [0.02, 3.67, 30.23], [-4.15, 4.63, 30.58], [-6.05, 1.77, 30.38], [-6.73, 7.69, 28.71], [-2.18, 4.0, 28.67]], "largest_force_eV_per_A": 0.043}, "notes_on_the_results": {"warnings": ["Ga₂AsP's bare levels, and so the dipole, are those of its partly filled plane, and may be far from a real surface's. So may the line-up, where the crystals hardly bond.", "The joined cell has rearranged, moving an atom of Zn in ZnSb by 1.2 Å, and another search could end elsewhere.", "The comparison with measurements had no search of the whole zone, and took every spin–orbit shift from r²SCAN, so it doesn't test how the edges of ZnSb are found here."]}, "run_times": ["structure search with the learned potential PET-MAD and D3 (128 atoms): 243 s on 16 vCPUs (Intel Xeon).", "r²SCAN+rVV10 potentials and edges of a bulk crystal in our DFT code, 2 runs (4 to 16 atoms): 7 s each on 16 vCPUs (AMD EPYC, Intel Xeon).", "HSE06 band edges of a bulk crystal in our DFT code, 2 runs (4 to 16 atoms): 6 to 23 s each on 16 vCPUs (AMD EPYC).", "r²SCAN+rVV10 relaxation of a slab in our DFT code, 5 runs (64 to 128 atoms): 38 to 290 s each on 16 vCPUs (AMD EPYC, Intel Xeon).", "r²SCAN+rVV10 single point of a slab in our DFT code, 5 runs (64 to 128 atoms): 81 to 385 s each on 16 vCPUs (AMD EPYC, Intel Xeon).", "HSE06 band edges of Ga₂AsP, at listed points and over the zone, in our DFT code (4 atoms): 11 s on 16 vCPUs (Intel Xeon).", "HSE06 band edges of ZnSb, at listed points and over the zone, in our DFT code (16 atoms): 21 s on 16 vCPUs (AMD EPYC)."]}